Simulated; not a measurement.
{"series": "Adsorption of NF3 on the bare nonpolar faces of hexagonal semiconductors", "what_changes": "the compound", "about": "These values are gathered from the members' own records, and the series may have further members that aren't given here. A pair of members is compared in the methods that have both. The methods disagree on it if two put it in opposite orders, each by more than any stated margin, and it's otherwise too close to tell if one is within that margin. Signs are counted likewise. A percentage is null where the mean size is within the margin. Agreement between methods doesn't show that they're right.", "quantities": [{"quantity": "adsorption energy, in eV", "methods_and_checks": ["Plane-wave PAW DFT, with one adsorbate in a periodic slab's cell. A learned potential proposed the poses, r²SCAN+rVV10 relaxed the best, and the other functionals took its lowest structure, which they relaxed again on metals and left as it was elsewhere, so another form may be lower in them. Each value is for the lowest structure found in which the adsorbate stays whole, counted from the clean slab and the free adsorbate, and is negative for binding. A member that reacted in every start, or in effect in its lowest structure, is missing. Reactions weren't searched for and no barrier was calculated, so a member with no remark on a lower product may be only metastable too. Members can also differ in their cell, as each one's coverage shows, and unlike surfaces in their slab's thickness and in how fully they're ended."], "members": [{"member": "bare AlN(10-10)", "note": "1.1 per nm²; N bonded to the surface's Al at 2.27 Å; the search also met a lower product of a reaction, at -10.72 eV in r²SCAN+rVV10; its class is unchecked against measurements", "r²SCAN+rVV10": -0.54, "rev-vdW-DF2": -0.38, "RPBE-D3": -0.27, "HSE06-D3": -0.47, "ωB97M-V": -0.53}, {"member": "bare GaN(10-10)", "note": "1.0 per nm²; N partly bonded to the surface's Ga at 2.44 Å; the search also met a lower product of a reaction, at -9.82 eV in r²SCAN+rVV10; its class is unchecked against measurements", "r²SCAN+rVV10": -0.41, "rev-vdW-DF2": -0.26, "RPBE-D3": -0.15, "HSE06-D3": -0.32, "ωB97M-V": -0.41}, {"member": "bare wurtzite ZnO(10-10)", "note": "0.7 per nm²; N partly bonded to the surface's Zn at 2.36 Å; the search also met a lower product of a reaction, at -2.95 eV in r²SCAN+rVV10; its class is unchecked against measurements", "r²SCAN+rVV10": -0.42, "rev-vdW-DF2": -0.26, "RPBE-D3": -0.17, "HSE06-D3": -0.3, "ωB97M-V": -0.38}], "agreement": {"margin": 0.05, "all methods": {"on_each_member's_sign": {"agree": 3, "disagree": 0}, "on_each_pair's_order": {"agree": 2, "disagree": 0, "too_close_to_tell": 1}}, "rev-vdW-DF2 against r²SCAN+rVV10": {"on_each_member's_sign": {"agree": 3, "disagree": 0}, "on_each_pair's_order": {"agree": 2, "disagree": 0, "too_close_to_tell": 1}, "mean_difference": 0.157, "mean_absolute_difference_as_percent_of_the_mean_size": 34.3, "mean_absolute_difference_in_changes_between_members_as_percent_of_their_mean_size": 7.7}, "RPBE-D3 against r²SCAN+rVV10": {"on_each_member's_sign": {"agree": 3, "disagree": 0}, "on_each_pair's_order": {"agree": 2, "disagree": 0, "too_close_to_tell": 1}, "mean_difference": 0.26, "mean_absolute_difference_as_percent_of_the_mean_size": 56.9, "mean_absolute_difference_in_changes_between_members_as_percent_of_their_mean_size": 15.4}, "HSE06-D3 against r²SCAN+rVV10": {"on_each_member's_sign": {"agree": 3, "disagree": 0}, "on_each_pair's_order": {"agree": 2, "disagree": 0, "too_close_to_tell": 1}, "mean_difference": 0.0933, "mean_absolute_difference_as_percent_of_the_mean_size": 20.4, "mean_absolute_difference_in_changes_between_members_as_percent_of_their_mean_size": 38.5}, "ωB97M-V against r²SCAN+rVV10": {"on_each_member's_sign": {"agree": 3, "disagree": 0}, "on_each_pair's_order": {"agree": 2, "disagree": 0, "too_close_to_tell": 1}, "mean_difference": 0.0167, "mean_absolute_difference_as_percent_of_the_mean_size": 3.6, "mean_absolute_difference_in_changes_between_members_as_percent_of_their_mean_size": 30.8}}}]}